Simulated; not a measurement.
{"formula": "K3Al2Sb3", "space_group": "Cmcm", "property": "orbital make-up of the electronic states", "method": {"name": "r²SCAN+rVV10, with Löwdin's projections of the states", "program": "our DFT code", "known_error": "In our tests on 61 crystals, our DFT code and VASP agreed within 0.05 eV on a centre and 1 point on a share nine times in ten, but another choice of orbitals often changes a share by 10 to 60% of itself, and typically moves a centre by 0.1 eV, or by 0.3 for an early metal's d and 0.7 for a metal's p."}, "notes": ["Our DFT code projects the states on free atoms' orbitals, made orthogonal by Löwdin's method, and our own script averages over energy, so counts and shares are approximate.", "A shell's centre is the mean energy of the middle 80% of its filled states, over all its element's atoms, and its marks are the means around their 10% and 90% points. Its count includes its share of the bonds, so a formally empty shell has one too.", "Energies are from the valence-band top, and states are counted down to −17 eV. A shell may have gaps between its marks, so its centre is a mean and needn't be a level. Weight in a distant band can pull a mark far out, and the centre too.", "The shares of the highest filled and the lowest empty state are means over any states that are degenerate with them. Those within 0.3 eV can differ, since a flatter band nearby can outweigh that state.", "These states are calculated without spin–orbit coupling, which would split Sb 5p.", "The remaining notes are on the crystal's structure and ground state.", "Without spin–orbit coupling, a narrow gap in r²SCAN+rVV10 of a compound of Sb, Te, Hg or Tl can be too wide as well as too narrow."], "caution": "Some of these results are doubtful; see the notes after them.", "structure": {"cell": {"a": 20.839, "b": 7.763, "c": 6.705}, "sites": [["K", "4c", 0, 0.1378, 0.25], ["K", "8g", 0.1794, 0.8252, 0.25], ["Al", "8e", 0.4179, 0, 0], ["Sb", "4c", 0, 0.6894, 0.25], ["Sb", "8g", 0.1507, 0.3092, 0.25]], "relaxed_in": "r²SCAN+rVV10", "starting_structure": "a guess, made by putting other elements into another crystal's structure, and relaxing or resizing it with learned potentials"}, "values": {"filled_shells": {"K 3p": {"electrons_per_atom": 6.0, "centre_eV": -14.74, "lower_mark_eV": -14.8, "upper_mark_eV": -14.6}, "Al 3p": {"electrons_per_atom": 1.9, "centre_eV": null, "lower_mark_eV": null, "upper_mark_eV": -1.3}, "Sb 5s": {"electrons_per_atom": 1.6, "centre_eV": -8.63, "lower_mark_eV": -10.2, "upper_mark_eV": -4.1}, "Sb 5p": {"electrons_per_atom": 4.1, "centre_eV": -1.86, "lower_mark_eV": -4.6, "upper_mark_eV": -0.5}}, "shares_within_0.3_eV_of_the_valence_band_top_percent": {"Sb 5p": 91, "Al 3p": 2, "Sb 5s": 1, "the rest": 6}, "shares_within_0.3_eV_of_the_conduction_band_bottom_percent": {"Sb 5p": 33, "Al 3p": 18, "the rest": 49}, "shares_of_the_highest_filled_state_percent": {"Sb 5p": 97, "the rest": 3}, "shares_of_the_lowest_empty_state_percent": {"Sb 5p": 32, "Al 3p": 18, "the rest": 50}}, "ground_state": {"method": "r²SCAN+rVV10", "program": "our DFT code", "energy_above_hull_meV_per_atom": 0, "magnetic_order": "none"}, "notes_on_the_results": {"notes": ["Part of Al 3p lies far down, among the s bands, which pull its lower mark down to −9.4 eV, and can pull its centre too, which comes out at −4.22 eV, so neither is given as a value.", "The highest energy at which K 3p holds most of the states is −14.62 eV, and the next band begins 3.85 eV above that.", "The rest of the states lies in shells that aren't named, such as most elements' outer s, or in no orbital, as between the atoms. At the conduction-band bottom it is so large that the named shells are a poor description. Most metals' empty p shells aren't projected on, so their neighbours' counts and shares take in part of that weight.", "The remaining notes are on the crystal's structure and ground state.", "The crystal's relaxation began in space group P2_1/m with 16 atoms in the primitive cell, and ended within 0.03 Å of the higher symmetry of space group Cmcm."]}, "run_times": {"this_property": ["Our DFT code, r²SCAN+rVV10 single point with density of states (16 atoms, 60 k-points, 432-point k-mesh for the density of states): 95 s on 16 vCPUs (Intel Xeon)."]}}